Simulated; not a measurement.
{"material": "R3m Sb₂TeSe₂(0001) on Pnma BaCu₂S₂(101)", "family": "junctions of semiconductors and insulators", "design": {"substrate": "BaCu2S2", "film": "Sb2TeSe2", "fit": 1}, "method": "One abrupt interface between two stoichiometric slabs in vacuum, at 0 K, with the film strained to the substrate. Indices are on the axes of each space group's standard setting. Each crystal was relaxed beforehand in r²SCAN+rVV10 in VASP. The learned potential PET-MAD ranked its faces and endings, and with D3 chose the arrangement, and but for magnetic metals and some other magnets set the film's thinning and inner displacements and each slab's far face, which DFT holds as they are. r²SCAN+rVV10 in our DFT code (PAW, 480 eV, dipole correction) relaxed up to 6 Å on each side of the interface, and the same atoms of each slab alone, for up to three pairs of endings. The values are those of the pair whose joined cell has the lowest energy in that DFT, once their unlike far faces are allowed for. The joined cells have the same atoms, and what one far face costs more than another is taken from single points of the same method, on slabs as wide as one repeat of the ending, which have those far faces, as the potential relaxed them, under the same top. Band edges are those of the unstrained bulk crystals in HSE06, plus any spin–orbit shift, lined up by the atoms' potentials in each slab's middle, and followed to the interface along any field there. The spin–orbit shifts of Sb₂TeSe₂ are HSE06's own, on that build. They're how far the whole zone's edges move, against the mean potential, when the coupling is turned on. The spin–orbit shifts of BaCu₂S₂ are from r²SCAN in VASP. A bare slab's levels follow its field only until a band edge reaches the Fermi level, but the dipole follows it all the way, as the joined cell's levels do.", "check_against_measurements": {"summary": "The valence offsets were compared with published measurements on 103 pairs, whatever face was measured, and the conduction offsets on 40, many of them derived from measured gaps. They were 0.91 and 0.93 eV off (root mean square). Half of the valence offsets were within 0.38 eV, but 19 missed by over 1 eV, and the worst by 3.9 eV. Sorted afterwards, those with a face that is said to be made neutral by a partly filled plane, or with a warning of a field, did no better than predicting no change, and those with a gap of over 6 eV were about 1.2 eV off. The work and the dipole are unchecked. About a fifth of the library was added after this comparison: most of its magnets, ordered alloys and semimetals, every crystal of over 24 atoms, and those with Pr, Nd or a noble gas.", "properties": {"valence offset": {"bar": "missed, with a mean error in a change of 0.92 eV, against a bar of 0.35 and 1.76 for predicting no change", "least_change_taken_as_resolved": "0.95 eV"}, "conduction offset": {"bar": "missed, with a mean error in a change of 0.70 eV, against a bar of 0.35 and 1.42 for predicting no change", "least_change_taken_as_resolved": "0.95 eV"}}}, "known_limit": "Our DFT code often warns that a k-mesh, which is shifted off Γ, lacks the crystal's symmetry. For 107 bulk crystals with that warning, the HSE06 gaps were within 0.1 eV of VASP's. Its effect on the slabs is untested.", "warnings": ["Nothing tests how far the two crystals would react in time, or whether this interface could be grown. Other faces, endings or oxygen contents can give very different values."], "caution": "Some of these results are doubtful; see the notes after them.", "substrate": {"formula": "BaCu2S2", "space_group": "Pnma", "lattice_lengths_A": [9.189, 4.003, 10.32], "face": "(101)", "cells_in_the_ending": 1, "outer_planes_before_relaxing": "S₂, BaCu at 0.6 Å, Cu at 1.0 Å, Cu at 1.5 Å", "on_the_relaxed_bare_face": "each element's outermost atom lies at a depth of 0.0 Å for S, 0.6 Å for Cu and 0.7 Å for Ba", "hse06_gap_eV": 2.03, "r2scan_rvv10_gap_without_spin_orbit_coupling_eV": 1.29, "spin_orbit_coupling_included": true, "bare_ionisation_energy_eV": 4.83, "bare_electron_affinity_eV": 2.8}, "film": {"formula": "Sb2TeSe2", "space_group": "R3m", "lattice_lengths_A": [4.113, 4.113, 29.757], "face": "(0001)", "cells_in_the_ending": 1, "outer_planes_before_relaxing": "Te, Sb at 1.8 Å", "on_the_relaxed_bare_face": "each element's outermost atom lies at a depth of 0.0 Å for Te, 1.8 Å for Sb and 3.7 Å for Se", "note": "The lattice lengths are the unstrained crystal's, and the bare levels the strained film's.", "hse06_gap_eV": 0.33, "r2scan_rvv10_gap_without_spin_orbit_coupling_eV": 0.57, "spin_orbit_coupling_included": true, "bare_ionisation_energy_eV": null, "bare_electron_affinity_eV": null}, "fit": "4 cells of Sb₂TeSe₂(0001) on 1 of BaCu₂S₂(101), with [1-210] along [010], in 55.3 Å² and 140 atoms; the film is strained by −2.7% and −3.0% in the plane and +3.5% along its normal", "values": {"valence_offset_eV": -0.38, "conduction_offset_eV": -2.08, "work_of_separation_J_per_m2": 0.44, "shortest_distance_across_A": 2.57, "interface_dipole_eV": -0.34, "alignment": "a broken gap (type III), with the lower conduction edge in Sb₂TeSe₂ and the higher valence edge in BaCu₂S₂"}, "standard_errors": {"valence_offset_eV": 0.2, "conduction_offset_eV": 0.2, "interface_dipole_eV": 0.2}, "definitions": {"valence_offset_eV": "The film's valence edge less the substrate's.", "conduction_offset_eV": "The film's conduction edge less the substrate's.", "work_of_separation_J_per_m2": "The energy to part the interface into two relaxed slabs, with the film still strained.", "shortest_distance_across_A": "The shortest distance between an atom of the substrate and one of the film.", "interface_dipole_eV": "How far joining raises the film's levels against the substrate's, from where a common vacuum level puts them.", "standard_errors": "Rough allowances for tied endings, a field in a slab, charge in r²SCAN's bands or a semimetal's gap on the k-mesh. They aren't statistical, and leave out the method's own error."}, "search": ["the learned potential PET-MAD, with D3's dispersion, relaxed 48 placings of 3 pairs of endings, and has a work of separation of 0.47 J/m² for this one", "BaCu₂S₂ ends, before relaxing and in one cell of its face, in S₂, BaCu at 0.6 Å, Cu at 1.0 Å, Cu at 1.5 Å", "Sb₂TeSe₂ ends, before relaxing and in one cell of its face, in Te, Sb at 1.8 Å"], "other_endings": ["in the same DFT with BaCu₂S₂ ending in CuS, S at 0.6 Å, BaCu at 0.9 Å, BaCu at 1.8 Å, which ranks 0.15 J/m² behind: valence offset −0.08 eV, conduction offset −1.78 eV, dipole −0.26 eV and work of separation 0.45 J/m², with a bare ionisation energy of 5.05 eV for BaCu₂S₂ and Te–Cu nearest across (its joined cell's furthest atom, of Te, moved 1.11 Å; less sure, for a field in a slab and charge in r²SCAN's own bands)", "in the same DFT with BaCu₂S₂ ending in S, BaCu at 1.2 Å, CuS at 2.1 Å, S₂ at 3.1 Å, which ranks 0.18 J/m² behind: valence offset +0.27 eV, conduction offset −1.43 eV, dipole +0.01 eV and work of separation 0.38 J/m², with a bare ionisation energy of 5.13 eV for BaCu₂S₂ and Te–S nearest across (its joined cell's furthest atom, of S, moved 0.89 Å; less sure, for a field in a slab)"], "bonding": "shortest distance across 2.57 Å (Te–Cu, the film's atom first); contacts within 1.17 times their covalent radii and 0.7 Å of both atoms' shortest: Te–Cu 1.8 per nm² at 2.57 Å, Te–Ba 1.8 per nm² at 3.80 Å", "structure": {"cell_A": [[4.003, 0.0, 0.0], [0.0, 13.818, 0.0], [0.0, 0.0, 71.68]], "symbols": "S Cu S Ba Cu Cu Ba S Cu S S S Cu Ba Cu Cu Ba Cu S S S Cu S Ba Cu Cu Ba S Cu S S S Cu Ba Cu Cu Ba Cu S S S Cu S Ba Cu Cu Ba S Cu S S S Cu Ba Cu Cu Ba Cu S S S Cu S Ba Cu Cu Ba S Cu S S S Cu Ba Cu Cu Ba Cu S S Se Sb Se Sb Te Se Sb Se Sb Te Se Sb Se Sb Te Se Sb Se Sb Te Se Sb Se Sb Te Se Sb Se Sb Te Se Sb Se Sb Te Se Sb Se Sb Te Se Sb Se Sb Te Se Sb Se Sb Te Se Sb Se Sb Te Se Sb Se Sb Te", "substrate_atoms": 80, "positions_from_the_learned_potential_A": [[0.99, 11.31, 7.33], [2.99, 10.47, 7.95], [1.01, 5.13, 7.8], [3.0, 13.49, 8.34], [1.0, 3.07, 8.62], [3.01, 5.1, 8.87], [1.0, 7.77, 9.16], [3.0, 2.38, 9.52], [1.0, 11.15, 9.81], [3.0, 9.9, 10.17], [1.0, 13.27, 10.87], [3.0, 6.18, 11.11], [3.0, 0.84, 11.29], [1.0, 3.65, 11.61], [3.0, 8.37, 11.98], [1.0, 6.71, 12.42], [3.0, 11.53, 12.73], [1.0, 0.5, 13.02], [1.0, 8.98, 13.18], [3.0, 1.83, 13.44], [1.0, 5.16, 14.24], [3.0, 3.98, 14.44], [1.0, 12.69, 14.79], [3.0, 7.34, 15.16], [1.0, 10.21, 15.2], [3.0, 12.63, 15.98], [1.0, 1.68, 16.03], [3.0, 10.15, 16.39], [1.0, 5.04, 16.75], [3.0, 3.86, 16.95], [1.0, 7.19, 17.74], [3.0, 0.05, 18.01], [3.0, 8.53, 18.16], [1.0, 11.32, 18.45], [3.0, 2.3, 18.76], [1.0, 0.62, 19.28], [3.0, 5.42, 19.59], [1.0, 8.2, 19.89], [1.0, 2.87, 20.04], [3.0, 9.54, 20.31], [1.0, 12.87, 21.1], [3.0, 11.69, 21.3], [1.0, 6.58, 21.65], [3.0, 1.23, 22.02], [1.0, 4.1, 22.06], [3.0, 6.52, 22.85], [1.0, 9.39, 22.89], [3.0, 4.04, 23.26], [1.0, 12.75, 23.61], [3.0, 11.57, 23.81], [1.0, 1.08, 24.6], [3.0, 7.76, 24.87], [3.0, 2.42, 25.02], [1.0, 5.21, 25.32], [3.0, 10.0, 25.62], [1.0, 8.33, 26.15], [3.0, 13.12, 26.46], [1.0, 2.09, 26.75], [1.0, 10.57, 26.9], [3.0, 3.43, 27.17], [1.0, 6.76, 27.96], [3.0, 5.58, 28.16], [1.0, 0.47, 28.52], [3.0, 8.9, 28.86], [1.0, 11.77, 28.92], [3.0, 0.46, 29.76], [1.0, 3.33, 29.74], [3.0, 11.75, 30.09], [0.99, 6.65, 30.5], [3.0, 5.48, 30.62], [1.0, 8.71, 31.45], [3.0, 1.54, 31.88], [3.01, 9.99, 31.7], [1.0, 12.83, 32.24], [3.0, 4.09, 32.54], [0.99, 2.47, 32.73], [3.0, 7.13, 33.39], [1.01, 10.39, 34.55], [0.99, 4.55, 33.61], [3.01, 10.9, 33.76], [0.95, 6.48, 64.35], [2.95, 7.63, 62.79], [2.95, 5.32, 60.91], [0.95, 6.47, 59.0], [0.95, 4.16, 57.18], [2.94, 5.32, 54.09], [0.94, 6.47, 52.52], [0.95, 4.17, 50.66], [2.95, 5.32, 48.74], [0.95, 6.47, 46.91], [0.94, 4.17, 43.82], [2.95, 5.32, 42.25], [0.95, 6.47, 40.27], [0.94, 4.12, 38.43], [2.95, 5.28, 36.66], [2.95, 9.93, 64.35], [0.95, 11.09, 62.79], [0.95, 8.78, 60.91], [2.95, 9.93, 59.0], [2.95, 7.62, 57.18], [0.94, 8.78, 54.09], [2.95, 9.93, 52.52], [2.95, 7.62, 50.66], [0.95, 8.78, 48.74], [2.95, 9.92, 46.91], [2.94, 7.63, 43.82], [0.94, 8.78, 42.25], [2.94, 9.93, 40.45], [2.95, 7.6, 38.4], [0.95, 8.68, 36.46], [0.95, 13.39, 64.35], [2.95, 0.72, 62.79], [2.95, 12.23, 60.91], [0.95, 13.38, 59.0], [0.95, 11.07, 57.18], [2.94, 12.23, 54.09], [0.94, 13.38, 52.52], [0.95, 11.08, 50.66], [2.95, 12.23, 48.74], [0.95, 13.38, 46.91], [0.94, 11.08, 43.82], [2.95, 12.23, 42.25], [0.94, 13.34, 40.29], [0.94, 11.1, 38.56], [2.94, 12.27, 36.78], [2.95, 3.03, 64.35], [0.95, 4.18, 62.79], [0.95, 1.87, 60.91], [2.95, 3.02, 59.0], [2.95, 0.71, 57.18], [0.94, 1.87, 54.09], [2.95, 3.02, 52.52], [2.95, 0.71, 50.66], [0.95, 1.87, 48.74], [2.95, 3.01, 46.91], [2.94, 0.72, 43.82], [0.94, 1.87, 42.25], [2.95, 3.06, 40.46], [2.94, 0.8, 38.37], [0.94, 1.85, 36.48]], "relaxed_positions_A": [[0.99, 11.31, 7.33], [2.99, 10.47, 7.95], [1.01, 5.13, 7.8], [3.0, 13.49, 8.34], [1.0, 3.07, 8.62], [3.01, 5.1, 8.87], [1.0, 7.77, 9.16], [3.0, 2.38, 9.52], [1.0, 11.15, 9.81], [3.0, 9.9, 10.17], [1.0, 13.27, 10.87], [3.0, 6.18, 11.11], [3.0, 0.84, 11.29], [1.0, 3.65, 11.61], [3.0, 8.37, 11.98], [1.0, 6.71, 12.42], [3.0, 11.53, 12.73], [1.0, 0.5, 13.02], [1.0, 8.98, 13.18], [3.0, 1.83, 13.44], [1.0, 5.16, 14.24], [3.0, 3.98, 14.44], [1.0, 12.69, 14.79], [3.0, 7.34, 15.16], [1.0, 10.21, 15.2], [3.0, 12.63, 15.98], [1.0, 1.68, 16.03], [3.0, 10.15, 16.39], [1.0, 5.04, 16.75], [3.0, 3.86, 16.95], [1.0, 7.19, 17.74], [3.0, 0.05, 18.01], [3.0, 8.53, 18.16], [1.0, 11.32, 18.45], [3.0, 2.3, 18.76], [1.0, 0.62, 19.28], [3.0, 5.42, 19.59], [1.0, 8.2, 19.89], [1.0, 2.87, 20.04], [3.0, 9.54, 20.31], [1.0, 12.87, 21.1], [3.0, 11.69, 21.3], [1.0, 6.58, 21.65], [3.0, 1.23, 22.02], [1.0, 4.1, 22.06], [3.0, 6.52, 22.85], [1.0, 9.39, 22.89], [3.0, 4.04, 23.26], [1.0, 12.75, 23.61], [3.0, 11.57, 23.81], [1.0, 1.08, 24.6], [3.0, 7.76, 24.87], [3.0, 2.42, 25.02], [1.0, 5.21, 25.32], [3.0, 10.0, 25.62], [1.0, 8.33, 26.15], [3.0, 13.12, 26.46], [1.0, 2.09, 26.75], [1.0, 10.57, 26.9], [3.0, 3.43, 27.17], [1.0, 6.76, 27.96], [3.0, 5.58, 28.16], [1.0, 0.47, 28.52], [3.0, 8.9, 28.84], [1.0, 11.81, 28.92], [3.0, 0.42, 29.78], [1.0, 3.32, 29.75], [3.0, 11.75, 30.09], [1.0, 6.65, 30.48], [3.0, 5.48, 30.65], [1.0, 8.72, 31.45], [3.0, 1.53, 31.9], [3.0, 10.01, 31.7], [1.0, 12.82, 32.22], [3.0, 4.05, 32.58], [1.0, 2.48, 32.74], [3.0, 7.13, 33.34], [1.0, 10.36, 34.57], [1.0, 4.54, 33.68], [3.01, 10.84, 33.79], [0.95, 6.48, 64.35], [2.95, 7.63, 62.79], [2.96, 5.32, 60.91], [0.95, 6.48, 59.0], [0.95, 4.17, 57.18], [2.95, 5.33, 54.08], [0.95, 6.48, 52.51], [0.95, 4.17, 50.65], [2.95, 5.32, 48.73], [0.95, 6.47, 46.91], [0.95, 4.17, 43.82], [2.95, 5.32, 42.25], [0.95, 6.47, 40.29], [0.95, 4.15, 38.46], [2.95, 5.26, 36.65], [2.95, 9.94, 64.35], [0.95, 11.09, 62.79], [0.95, 8.78, 60.91], [2.95, 9.93, 59.0], [2.95, 7.62, 57.18], [0.95, 8.78, 54.08], [2.95, 9.93, 52.51], [2.95, 7.63, 50.65], [0.95, 8.78, 48.73], [2.95, 9.92, 46.91], [2.95, 7.63, 43.82], [0.95, 8.78, 42.25], [2.94, 9.92, 40.41], [2.95, 7.57, 38.43], [0.95, 8.71, 36.53], [0.95, 13.39, 64.35], [2.95, 0.72, 62.79], [2.96, 12.23, 60.91], [0.95, 13.38, 59.0], [0.95, 11.08, 57.18], [2.95, 12.23, 54.08], [0.95, 13.38, 52.51], [0.95, 11.08, 50.65], [2.95, 12.23, 48.73], [0.95, 13.38, 46.91], [0.95, 11.08, 43.82], [2.95, 12.23, 42.25], [0.94, 13.36, 40.31], [0.94, 11.11, 38.57], [2.94, 12.27, 36.73], [2.95, 3.03, 64.35], [0.95, 4.18, 62.79], [0.95, 1.87, 60.91], [2.95, 3.02, 59.0], [2.95, 0.71, 57.18], [0.95, 1.87, 54.08], [2.95, 3.02, 52.51], [2.95, 0.72, 50.65], [0.95, 1.87, 48.73], [2.95, 3.02, 46.91], [2.95, 0.72, 43.82], [0.95, 1.87, 42.25], [2.95, 3.05, 40.44], [2.94, 0.76, 38.39], [0.94, 1.87, 36.54]], "largest_force_eV_per_A": 0.011}, "notes_on_the_results": {"warnings": ["The slab of BaCu₂S₂ carries a field, by which its levels are put 0.18 eV higher at the interface than in its middle. The values are less sure for that.", "The slab of Sb₂TeSe₂ carries a field, by which its levels are put 0.81 eV lower at the interface than in its middle. The values are less sure for that.", "In the slab of Sb₂TeSe₂, the elements' potentials have shifted from the bulk's by amounts that differ by 0.36 eV, and their mean places its edges.", "Spin–orbit coupling may close or invert Sb₂TeSe₂'s gap, so its edges may be out by a few tenths of an eV.", "In r²SCAN's narrower gaps the two crystals' bands overlap, so charge that passes between them may make the offsets too small.", "The crystals have begun to react or mix, and the values include that. These atoms have lost at least half of their shortest bonds to their own crystal, and are bonded to the other: 1 Cu of BaCu₂S₂ (from Cu to Te).", "The comparison with measurements ranked the pairs of endings by their works of separation less the learned potential's costs of cutting their faces, and wasn't repeated with this ranking.", "The comparison with measurements had no search of the whole zone, and took every spin–orbit shift from r²SCAN, so it doesn't test how the edges of Sb₂TeSe₂ are found here."], "why_null": "Values of bare_ionisation_energy_eV and bare_electron_affinity_eV that aren't known to be sound are left out."}, "run_times": ["structure search with the learned potential PET-MAD and D3 (140 atoms): 231 s on 16 vCPUs (AMD EPYC).", "r²SCAN+rVV10 potentials and edges of a bulk crystal in our DFT code, 2 runs (5 to 20 atoms): 6 to 8 s each on 16 vCPUs (AMD EPYC).", "HSE06 band edges of a bulk crystal in our DFT code (20 atoms): 9 s on 60 vCPUs (AMD EPYC).", "HSE06 band edges of a bulk crystal in our DFT code (5 atoms): 21 s on 16 vCPUs (Intel Xeon).", "r²SCAN+rVV10 relaxation of a slab in our DFT code, 7 runs (60 to 140 atoms): 95 to 1,247 s each on 16 vCPUs (AMD EPYC, Intel Xeon).", "r²SCAN+rVV10 single point of a slab in our DFT code, 7 runs (60 to 140 atoms): 57 to 919 s each on 16 vCPUs (AMD EPYC, Intel Xeon).", "r²SCAN+rVV10 single points of two or three slabs that differ in their far faces, for the ranking, in our DFT code, 2 runs (80 to 100 atoms): 258 to 285 s each on 16 vCPUs (Intel Xeon).", "HSE06 band edges of BaCu₂S₂, at listed points and over the zone, in our DFT code (20 atoms): 32 s on 16 vCPUs (AMD EPYC).", "HSE06 band edges of Sb₂TeSe₂, at listed points and over the zone, in our DFT code (5 atoms): 22 s on 16 vCPUs (Intel Xeon).", "HSE06 band edges of Sb₂TeSe₂ over the zone, without and with spin–orbit coupling, each started from r²SCAN, in our DFT code (5 atoms): 251 s on 16 vCPUs (Intel Xeon)."]}